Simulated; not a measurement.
{"series": "Adsorption of water and the alcohols, ROH, on bare bixbyite Y₂O₃(111)", "what_changes": "the group R", "about": "These values are gathered from the members' own records, and the series may have further members that aren't given here. A pair of members is compared in the methods that have both. The methods disagree on it if two put it in opposite orders, each by more than any stated margin, and it's otherwise too close to tell if one is within that margin. Signs are counted likewise. A percentage is null where the mean size is within the margin. Agreement between methods doesn't show that they're right.", "quantities": [{"quantity": "adsorption energy, in eV", "methods_and_checks": ["Plane-wave PAW DFT, with one adsorbate in a periodic slab's cell. A learned potential proposed the poses, r²SCAN+rVV10 relaxed the best, and the other functionals took its lowest structure, which they relaxed again on metals and left as it was elsewhere, so another form may be lower in them. Each value is for the lowest structure found in which the adsorbate stays whole, counted from the clean slab and the free adsorbate, and is negative for binding. A member that reacted in every start, or in effect in its lowest structure, is missing. Reactions weren't searched for and no barrier was calculated, so a member with no remark on a lower product may be only metastable too. Members can also differ in their cell, as each one's coverage shows, and unlike surfaces in their slab's thickness and in how fully they're ended."], "members": [{"member": "H2O", "note": "0.5 per nm²; O bonded to the surface's Y at 2.46 Å, hydrogen-bonded; the search also met a lower product of a reaction, at -2.46 eV in r²SCAN+rVV10", "r²SCAN+rVV10": -1.03, "rev-vdW-DF2": -0.93, "RPBE-D3": -0.81, "HSE06-D3": -0.99, "ωB97M-V": -0.99}, {"member": "MeOH", "note": "0.5 per nm²; O bonded to the surface's Y at 2.43 Å, hydrogen-bonded; the search also met a lower product of a reaction, at -2.45 eV in r²SCAN+rVV10", "r²SCAN+rVV10": -1.13, "rev-vdW-DF2": -1.03, "RPBE-D3": -0.9, "HSE06-D3": -1.12, "ωB97M-V": -1.09}, {"member": "EtOH", "note": "0.5 per nm²; O bonded to the surface's Y at 2.44 Å, hydrogen-bonded; the search also met a lower product of a reaction, at -2.58 eV in r²SCAN+rVV10", "r²SCAN+rVV10": -1.32, "rev-vdW-DF2": -1.2, "RPBE-D3": -1.1, "HSE06-D3": -1.34, "ωB97M-V": -1.31}], "agreement": {"margin": 0.05, "all methods": {"on_each_member's_sign": {"agree": 3, "disagree": 0}, "on_each_pair's_order": {"agree": 3, "disagree": 0}}, "rev-vdW-DF2 against r²SCAN+rVV10": {"on_each_member's_sign": {"agree": 3, "disagree": 0}, "on_each_pair's_order": {"agree": 3, "disagree": 0}, "mean_difference": 0.107, "mean_absolute_difference_as_percent_of_the_mean_size": 9.2, "mean_absolute_difference_in_changes_between_members_as_percent_of_their_mean_size": 6.9}, "RPBE-D3 against r²SCAN+rVV10": {"on_each_member's_sign": {"agree": 3, "disagree": 0}, "on_each_pair's_order": {"agree": 3, "disagree": 0}, "mean_difference": 0.223, "mean_absolute_difference_as_percent_of_the_mean_size": 19.3, "mean_absolute_difference_in_changes_between_members_as_percent_of_their_mean_size": 3.4}, "HSE06-D3 against r²SCAN+rVV10": {"on_each_member's_sign": {"agree": 3, "disagree": 0}, "on_each_pair's_order": {"agree": 3, "disagree": 0}, "mean_difference": 0.01, "mean_absolute_difference_as_percent_of_the_mean_size": 2.0, "mean_absolute_difference_in_changes_between_members_as_percent_of_their_mean_size": 20.7}, "ωB97M-V against r²SCAN+rVV10": {"on_each_member's_sign": {"agree": 3, "disagree": 0}, "on_each_pair's_order": {"agree": 3, "disagree": 0}, "mean_difference": 0.03, "mean_absolute_difference_as_percent_of_the_mean_size": 2.6, "mean_absolute_difference_in_changes_between_members_as_percent_of_their_mean_size": 10.3}}}]}